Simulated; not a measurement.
{"property": "nucleation of a metal on a surface: a small cluster, flat against heaped", "metal": "Bi", "atoms": 6, "substrate": "Ru(0001)", "series": ["Bi clusters on Ru(0001), by the number of atoms", "Clusters of 6 atoms on Ru(0001), by the metal", "Clusters of 6 Bi atoms, by the substrate"], "slab": "The slab was cut from the bulk crystal, and its lowest 32 atoms are held. Its cell has 64 atoms.", "method": "Plane-wave PAW DFT, with a dipole correction, a 3×3 k-mesh and 0.15 eV of Gaussian smearing, from which the energies are extrapolated to none. r²SCAN+rVV10 (cutoff 450 eV) chose the structures. RPBE (420 eV) and PBEsol (420 eV) relaxed those again wherever they give a value, with no wider search. Each of these has its own lattice constant, with r²SCAN+rVV10's c/a. In the DFT code each final energy had a search for lower electronic states with collinear spins, which doesn't try every magnetic order. There is no spin–orbit, zero-point or thermal term, and no vibrations were calculated. The free atom is in each method's lowest state, which needn't be the real atom's.", "search": "The learned potentials PET-MAD-S v1.6.0 and PET-OMat-S v1.0.0 (with D3) relaxed 236 random, grown and altered starts, and any that split or came within 4.3 Å of its periodic image was dropped. r²SCAN+rVV10 at 450 eV on a 2×2 k-mesh shifted off Γ began to relax 7 of their low structures, and went on with 3, of which 3 had the full settings. A potential also chose some of the relaxations' steps, but every structure here ends on DFT's own forces (at most 0.06 eV/Å, or 0.08 in the other relaxed methods).", "definitions": "A cluster is heaped if an atom sits on top of others, or stands over 1.2 Å above one and clearly further from the slab, so an upright one counts. Any other is called flat, and can be tilted, puckered or even three-dimensional. Either may be a saddle. One under which a bond of the slab has parted counts apart, as reacted. Reactions, alloying and defects weren't searched for. But for their difference, the energies are of the lower of flat and heaped, and a positive binding is a gain.", "known_errors": "This method missed our own marks against measurements. In r²SCAN+rVV10, dimers' binding on metals had a median error of 47% (0.09 eV; always guessing the measured median gives 34%), too strong in 6 of 14, with the right sign in 10 of 11 changes over 0.1 eV. Lone atoms' binding, nearly all on metals, had a median error of 26% (0.53 eV; always guessing the measured median gives 15%), too strong in 21 of 26, with the right sign in 48 of 62 changes over 0.1 eV. Whether the flat cluster of six is the lower gave the observed wetting in 50 of 59 pairs, and wrongly said 'wets' in 9 and 'does not wet' in 0, while guessing that metals alone are wetted gets 50. No nitride, silica or passivated face was among these. A search of twice the effort from another seed, on 25 random pairs of this sort, ended over 0.1 eV lower for 8 of 129 structures and as much higher for 1 (by at most 1.2 eV, or 11% of that one's binding against free atoms). It found 6 forms that the first hadn't, and missed 3. With a denser mesh (and a metal one layer thicker) or a wider sheet, the binding per atom of 12 clusters of four against free atoms moved by at most 0.09 eV (2%). Heaped less flat moved by at most 0.11 eV (10% of its mean size), but for one case whose new search missed the lowest heap, by 2.0 eV.", "doubts": ["Some of these results are doubtful; see the notes after them."], "energies_eV": {"heaped less flat, for the whole cluster (positive if flat is lower)": {"r²SCAN+rVV10": 5.44, "RPBE": 4.3, "PBEsol": 5.11}, "binding per atom, against lone adatoms": {"r²SCAN+rVV10": -0.02, "RPBE": -0.06, "PBEsol": 0.0}, "binding of the last atom, against a lone adatom": {"r²SCAN+rVV10": -0.27, "RPBE": -0.33, "PBEsol": -0.23}, "binding per atom, against free atoms": {"r²SCAN+rVV10": 4.27, "RPBE": 3.54, "PBEsol": 4.57}, "binding against two clusters, of 4 and 2 atoms": {"r²SCAN+rVV10": -0.44, "RPBE": -0.56, "PBEsol": -0.39}, "binding against two clusters, of 3 and 3 atoms": {"r²SCAN+rVV10": -0.52, "RPBE": -0.64, "PBEsol": -0.48}}, "agreement_on_the_sign": {"heaped less flat, for the whole cluster (positive if flat is lower)": "all 3 methods agree", "binding per atom, against lone adatoms": "too close to tell, as a value is within 0.04 eV of zero"}, "structures_in_r²SCAN+rVV10": {"surface_cell_ang": [[10.79, 0.0], [5.39, 9.34]], "flat": {"shape": "planar", "raised_atoms": 0, "distances_between_neighbours_ang": [3.19, 3.19, 3.38, 3.38, 3.44, 3.44], "each_atom's_nearest_in_the_slab_ang": ["Ru 2.62, Ru 2.91, Ru 2.94", "Ru 2.62, Ru 2.91, Ru 2.94", "Ru 2.69, Ru 2.82, Ru 2.82", "Ru 2.69, Ru 2.82, Ru 2.82", "Ru 2.70, Ru 2.84, Ru 2.84", "Ru 2.67, Ru 2.84, Ru 2.84"], "heights_over_the_clean_slab's_highest_atom_but_H_ang": [2.32, 2.32, 2.32, 2.32, 2.37, 2.31], "largest_move_of_a_slab_atom_but_H_ang": 0.08, "bader_charge_e": 1.01, "atoms'_Hirshfeld_moments_muB": [0.0, 0.0, 0.0, 0.0, 0.0, 0.0], "moment_of_the_cell_muB": 0.0, "work_function_eV": 4.14, "binding_within_the_cluster_lifted_off_and_frozen_eV": 6.54, "binding_of_that_frozen_cluster_to_the_slab_eV": 19.09, "distance_to_its_periodic_image_ang": 4.5, "atoms_from_its_middle_ang": ["Bi 3.16 -2.07 0.00", "Bi -3.17 -2.07 0.00", "Bi 2.91 1.36 -0.01", "Bi -2.91 1.36 -0.01", "Bi 0.00 -1.66 0.04", "Bi 0.00 3.08 -0.02"], "nearest_slab_atoms_ang": ["Ru -4.09 -2.68 -2.38", "Ru 4.09 -2.68 -2.38", "Ru 0.00 4.39 -2.34", "Ru -4.07 2.05 -2.33", "Ru 4.07 2.05 -2.33", "Ru 0.00 -0.31 -2.29", "Ru 2.71 -0.30 -2.27", "Ru -2.71 -0.30 -2.27", "Ru -1.35 2.00 -2.27", "Ru 1.36 2.00 -2.27", "Ru -1.36 -2.67 -2.24", "Ru 1.36 -2.67 -2.24"]}, "heaped": {"shape": "three-dimensional", "raised_atoms": 2, "distances_between_neighbours_ang": [2.81, 3.22, 3.22, 3.22, 3.22, 3.44, 3.45, 3.45, 3.46], "each_atom's_nearest_in_the_slab_ang": ["Ru 4.98", "Ru 2.64, Ru 2.84, Ru 2.86", "Ru 2.65, Ru 2.82, Ru 2.89", "Ru 5.01", "Ru 2.64, Ru 2.84, Ru 2.86", "Ru 2.66, Ru 2.82, Ru 2.88"], "heights_over_the_clean_slab's_highest_atom_but_H_ang": [5.02, 2.31, 2.32, 5.02, 2.31, 2.32], "largest_move_of_a_slab_atom_but_H_ang": 0.13, "bader_charge_e": 0.77, "atoms'_Hirshfeld_moments_muB": [0.0, 0.0, 0.0, 0.0, 0.0, 0.0], "moment_of_the_cell_muB": 0.0, "work_function_eV": 4.08, "binding_within_the_cluster_lifted_off_and_frozen_eV": 9.74, "binding_of_that_frozen_cluster_to_the_slab_eV": 10.46, "distance_to_its_periodic_image_ang": 6.2, "atoms_from_its_middle_ang": ["Bi 0.00 -1.41 1.80", "Bi -1.71 -1.73 -0.91", "Bi -1.73 1.72 -0.90", "Bi 0.00 1.40 1.80", "Bi 1.72 -1.72 -0.90", "Bi 1.72 1.74 -0.90"], "nearest_slab_atoms_ang": ["Ru 2.77 -2.34 -3.25", "Ru -2.77 -2.34 -3.25", "Ru -2.73 2.42 -3.26", "Ru 2.74 2.42 -3.26", "Ru -1.37 0.04 -3.13", "Ru 1.37 0.04 -3.13", "Ru 0.00 -2.31 -3.09", "Ru 0.00 2.37 -3.12"]}}, "lone_adatom": {"binding_against_the_free_atom_eV": {"r²SCAN+rVV10": 4.3, "RPBE": 3.6, "PBEsol": 4.57}, "in_r²SCAN+rVV10": {"each_atom's_nearest_in_the_slab_ang": ["Ru 2.73, Ru 2.73, Ru 2.73"], "heights_over_the_clean_slab's_highest_atom_but_H_ang": [2.21], "largest_move_of_a_slab_atom_but_H_ang": 0.08, "bader_charge_e": 0.24, "atoms'_Hirshfeld_moments_muB": [0.0], "moment_of_the_cell_muB": 0.0, "work_function_eV": 4.86}}, "free_atom's_unpaired_electrons": {"r²SCAN+rVV10": 3.0, "RPBE": 3.0, "PBEsol": 3.0}, "clean_slab_in_r²SCAN+rVV10": {"work_function_eV": 5.15}, "other_runs": "Those of the lone adatom, the clean slab and the other references are in this pair's record of two atoms, and each smaller cluster's in its own.", "notes_on_the_results": {"doubts": ["With 4 and 6 Bi a learned potential gave a lower structure that came too near its periodic image, such as an endless chain, so a larger cell may hold a lower and longer shape.", "The program questioned the state or energy of the heaped cluster in r²SCAN+rVV10 (unconfirmed_nonmagnetic_state)."]}, "run_times": ["search for a cluster's structures on the learned potential PET-MAD-S v1.6.0 (70 atoms): 705 s on 8 vCPUs (AMD EPYC).", "search for a cluster's structures on the learned potential PET-OMat-S v1.0.0 (70 atoms): 535 s on 8 vCPUs (AMD EPYC).", "r²SCAN+rVV10 points of a first look at a cluster (first steps chosen on PET-MAD-S v1.6.0, corrected to them), in the DFT code, 2 runs (70 atoms): 82 to 100 s each on 8 vCPUs (AMD EPYC).", "r²SCAN+rVV10 points of a first look at a cluster (first steps chosen on PET-OMat-S v1.0.0, corrected to them), in the DFT code, 5 runs (70 atoms): 71 to 370 s each on 8 vCPUs (AMD EPYC, Intel Xeon).", "r²SCAN+rVV10 points that relax a cluster, with the search for lower states (first steps chosen on PET-MAD-S v1.6.0, corrected to them), in the DFT code, 2 runs (70 atoms): 611 to 1,651 s each on 16 vCPUs (AMD EPYC 9R45, Intel Xeon).", "r²SCAN+rVV10 points that relax a cluster, with the search for lower states (first steps chosen on PET-OMat-S v1.0.0, corrected to them), in the DFT code (70 atoms): 764 s on 16 vCPUs (AMD EPYC).", "RPBE points that relax a cluster, with the search for lower states (first steps chosen on PET-MAD-S v1.6.0, corrected to them), in the DFT code, 2 runs (70 atoms): 446 to 632 s each on 16 vCPUs (AMD EPYC 9755, Intel Xeon).", "PBEsol points that relax a cluster, with the search for lower states (first steps chosen on PET-MAD-S v1.6.0, corrected to them), in the DFT code, 2 runs (70 atoms): 355 to 481 s each on 16 vCPUs (Intel Xeon, Intel Xeon 6975P-C).", "r²SCAN+rVV10 single points of a cluster lifted off its slab, with the search for lower states, in the DFT code, 2 runs (6 atoms): 169 to 348 s each on 8 vCPUs (AMD EPYC 9755, Intel Xeon)."]}